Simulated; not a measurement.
{"film": "amorphous In–Zn oxide (In:Zn = 1:1)", "defect": "an oxygen vacancy", "series": "Oxygen vacancies in amorphous In–Zn oxide (In:Zn = 1:1), from site to site", "method": "Plane-wave PAW DFT in our DFT code, at the one k-point (¼, ¼, ¼) and at the film's own fixed lattice. r²SCAN found the structures, with the middle of a smooth cutoff at 330 eV in the searches and then at 540 eV. HSE06, DD-PBE0 and HISS are single points at those structures, at 510 eV. DD-PBE0 has 1/ε∞ = 0.248 of exact exchange, by the film's calculated ε∞, and HISS is a double range-separated hybrid. An even number of electrons was relaxed without spin, and then tested for a lower magnetic state in r²SCAN, but in the hybrids only at saddles with a narrow gap. \"HSE06, relaxed\" is no single point, but has each structure converged again in HSE06. At each charge DFT relaxed starting structures about the site, and for a full shell that stayed there a learned potential proposed more. The lowest form at the site was taken, which needn't be the lowest in the cell. Where hops were searched, it then settled, step by step, into any lower minimum that it reaches with its electrons kept, either over less than 0.2 eV or, if that minimum is no hop away, by a way no higher than its lowest hop. Values are for the settled form unless they say otherwise. A vacancy lies at that O site of the perfect film which is left over when all O are matched to those by the least movement, so it can move while trapped electrons stay on some of the same metals. An ionised one often settles at another site, and its main level then includes that move. Annealing, which wasn't done, would let an ionised one find lower sites and the glass close up further about it, and so raise its levels. A hop moves an O or H by over 1.5 Å to another site, or changes what an H is bonded to. It keeps any trapped electrons at every minimum and saddle on its way, and in r²SCAN has a barrier back of at least 0.15 eV. Its barrier is r²SCAN's highest saddle over the start, with no zero-point energy or correction for images. Where it has several, those within 0.1 eV of that one were tested too, and some lower ones, as where its prefactor is large. Its rate adds the waiting time over any of them that lengthens the wait by a quarter or more in some method. An untested one may still be the slowest. A rate is along that one way, and counts no time in any minimum but the start. A hop's end may fall further. A single hop may be undone, so these aren't the activation energies of diffusion. Climbing-image nudged elastic bands (NEBs) ran towards the likeliest neighbouring minima. A saddle was sought at each hump, and any that converged was relaxed down both sides, until saddles, or NEBs with no hump, joined the two ends, or a few rounds had run. The lowest hops found are given, with each sort of end in turn. Rates are from harmonic transition-state theory with quantum modes and no thermal expansion, times Skodje and Truhlar's tunnelling factor for a parabolic barrier. A prefactor is one saddle's rate divided by exp(−barrier/kT), so it includes the zero-point energy, which the barrier leaves out. Every method's rate has r²SCAN's prefactor, in which any other mode within 15 cm⁻¹ of zero counts as 15. The modes are the whole cell's, at the lower cutoff. Structures and charges are r²SCAN's. In, Ga and Zn count as bonded to O within 2.65, 2.35 and 2.5 Å, and to H within 2.45, 2.2 and 2.25. A bond to O is broken or made if it passes that by 0.15 Å on both sides. Coordinates are in Å from the O, the vacant site, the H or the middle of two H.", "film's_making": "The film is modelled by 7 cubic, periodic and stoichiometric cells of 162 atoms, with no surface and no hydrogen of their own. A learned potential cooled each from a melt, at 10 K/ps from 1,900 to 700 K, at no pressure. 5 more of this film's cells were dropped for beginning to crystallise. r²SCAN relaxed the cells to zero pressure, though a cube keeps a shear stress of about 1 GPa, and aged them: it put a vacancy (neutral, and +2) or a proton at each O, or a hydride beside each metal atom, relaxed, undid that and relaxed again, and kept any form that was over 0.04 eV lower with no O–O or metal–metal bond. A wider search can still find lower ones. A sputtered or ALD film isn't made so, and its structure may differ.", "known_errors": "At 34 sites r²SCAN's search was repeated with twice the effort and another seed. Of their 50 lowest barriers, 37 stayed within 0.05 eV. The rest moved by a median of 24%, and three several-fold, mostly as the defect began in another form. At the full cutoff and with opposite finite differences, 12 hops' r²SCAN prefactors moved by 0.08 of a decade (root mean square; 20%), but the harmonic approximation itself wasn't tested. Converged again in cells eight times as large, in r²SCAN at the lower cutoff, 61 barriers moved by 0.10 eV (root mean square; 12% of their mean), and most where the defect rearranges the film widely. Nine more had saddles whose filled level lay over r²SCAN's conduction edge or within 0.3 eV of it, and at least four of those ionised. Even with their electrons kept at the defect, the nine fell by 25% on average (17% in HSE06 at those structures), and two by over 75%. At the same structures, 31 r²SCAN barriers differed in VASP by 0.05 eV (root mean square; 6%). Against the RPA at the same structures, 36 barriers of defects with H were on average 12% lower in r²SCAN, and 7 to 8% in HSE06 and DD-PBE0, while HISS's scattered by 12%. For 24 of bare vacancies, the root mean square difference was 5% in HSE06 and DD-PBE0, 10% in r²SCAN and 14% in HISS. ", "lab_check": "We found no measured barrier or rate that is known to be this defect's, so these values are unchecked. Models of films' anneals and transistors' drift that were built on like calculations have missed their tests against measurements.", "cell": {"atoms": "In36 Zn36 O90", "side_Å": 12.77, "film's_density_g/cm³": 6.32}, "site": "cell 2, site 93 (InZn3), an O that was chosen at random, apart from its cell's others", "charges": [{"charge": "+2", "start": {"vacant_O_site_in_the_perfect_film": {"its_metals_(and_how_many_O_each_has)": "Zn at 1.93 Å (4 O), Zn at 1.95 Å (4 O), In at 2.05 Å (5 O), Zn at 2.18 Å (5 O)", "Bader_charge_e": -1.27, "electron's_potential_energy_over_the_mean_at_O_eV": -0.06}}, "search": "12 relaxations at neighbouring places, 20 NEBs and 22 saddles", "hops": [{"hop": "the vacancy moves", "saddles_on_the_way": 3, "film's_change": {"furthest_move": "O by 1.94 Å", "move_over_0.5_Å": "3 O, 4 Zn and 1 In", "bonds_broken": "2 In–O and 5 Zn–O", "bonds_made": "1 In–O and 4 Zn–O"}, "saddle": {"its_unstable_mode_moves_most": "O", "moving_O's_metals": "Zn at 1.86 Å (4 O), Zn at 1.95 Å (4 O), In at 2.32 Å (6 O)", "atoms_within_3.5_Å_of_the_moving_O_xyz": "O 0.00 0.00 0.00; Zn -0.80 0.67 1.54; Zn -0.48 -0.63 -1.78; In 0.13 2.15 -0.89; In -0.23 -2.56 0.73; O 0.39 -2.36 -1.35; O 0.20 2.64 1.21; O 0.09 0.96 -2.85; O -2.02 2.06 -0.96; O 0.42 0.45 3.04; O -2.40 -0.77 -1.94; Zn -3.08 -1.03 0.01; O 1.28 -2.40 2.06; O 2.27 2.11 -1.43", "imaginary_wavenumber_cm⁻¹": 74}, "end": {"metals_about_the_emptied_site": "In2Zn2"}, "end_over_the_start_eV": {"r²SCAN": -0.33, "HSE06": -0.41, "DD-PBE0": -0.41, "HISS": -0.58, "HSE06, relaxed": -0.41}, "barrier_eV": {"r²SCAN": 0.29, "HSE06": 0.28, "DD-PBE0": 0.28, "HISS": 0.23, "HSE06, relaxed": 0.27}, "barrier's_range_across_methods": {"eV": 0.06, "percent_of_their_mean": 24}, "zero-point_change_eV": -0.01, "other_saddles_that_slow_it": [{"over_r²SCAN's_highest_eV": {"r²SCAN": -0.09, "HSE06": -0.01, "DD-PBE0": -0.01, "HISS": 0.18}, "imaginary_wavenumber_cm⁻¹": 39, "zero-point_change_eV": -0.06, "prefactor_THz": {"100 °C": 28.0, "250 °C": 22.0, "400 °C": 20.0}}], "rates": {"100 °C": {"prefactor_THz": 17.0, "log10_of_the_rate_per_second": {"r²SCAN": 9.2, "HSE06": 9.3, "DD-PBE0": 9.3, "HISS": 7.9, "HSE06, relaxed": 9.4}, "range_in_decades": 1.5}, "250 °C": {"prefactor_THz": 18.0, "log10_of_the_rate_per_second": {"r²SCAN": 10.4, "HSE06": 10.3, "DD-PBE0": 10.4, "HISS": 9.4, "HSE06, relaxed": 10.4}, "range_in_decades": 1.0}, "400 °C": {"prefactor_THz": 18.0, "log10_of_the_rate_per_second": {"r²SCAN": 11.0, "HSE06": 10.9, "DD-PBE0": 10.9, "HISS": 10.2, "HSE06, relaxed": 11.0}, "range_in_decades": 0.8}}, "notes": ["Its rates count the other saddle given too, while the barrier and the prefactor beside them are those of r²SCAN's highest alone. A height over it is from single points at both saddles, as the search left them, with spin tested only at a narrow gap. Relaxed HSE06 takes HSE06's."]}, {"hop": "the vacancy moves", "saddles_on_the_way": 2, "film's_change": {"furthest_move": "O by 2.14 Å", "move_over_0.5_Å": "2 O and 1 Zn", "bonds_broken": "1 In–O and 3 Zn–O", "bonds_made": "1 In–O and 2 Zn–O"}, "saddle": {"its_unstable_mode_moves_most": "O", "moving_O's_metals": "Zn at 1.93 Å (4 O), Zn at 1.95 Å (4 O), In at 2.19 Å (5 O)", "atoms_within_3.5_Å_of_the_moving_O_xyz": "O 0.00 0.00 0.00; Zn -1.58 0.01 1.11; Zn 1.46 0.60 -1.14; In 1.15 -1.56 1.01; O 2.13 -1.24 -0.94; O -0.96 -1.89 1.58; Zn 1.10 1.71 1.77; Zn -1.11 -1.43 -2.05; O 2.45 1.51 0.32; O -2.58 1.47 0.17; O -0.32 3.12 -0.59; O -0.11 -2.96 -1.58", "imaginary_wavenumber_cm⁻¹": 172}, "end": {"metals_about_the_emptied_site": "InZn3"}, "end_over_the_start_eV": {"r²SCAN": 0.43, "HSE06": 0.34, "DD-PBE0": 0.33, "HISS": 0.18, "HSE06, relaxed": 0.34}, "barrier_eV": {"r²SCAN": 1.0, "HSE06": 0.99, "DD-PBE0": 0.99, "HISS": 0.95, "HSE06, relaxed": 0.98}, "barrier's_range_across_methods": {"eV": 0.05, "percent_of_their_mean": 5}, "zero-point_change_eV": 0.01, "rates": {"100 °C": {"prefactor_THz": 12.0, "log10_of_the_rate_per_second": {"r²SCAN": -0.4, "HSE06": -0.3, "DD-PBE0": -0.2, "HISS": 0.3, "HSE06, relaxed": -0.2}, "range_in_decades": 0.7}, "250 °C": {"prefactor_THz": 13.0, "log10_of_the_rate_per_second": {"r²SCAN": 3.5, "HSE06": 3.6, "DD-PBE0": 3.6, "HISS": 4.0, "HSE06, relaxed": 3.7}, "range_in_decades": 0.5}, "400 °C": {"prefactor_THz": 14.0, "log10_of_the_rate_per_second": {"r²SCAN": 5.7, "HSE06": 5.7, "DD-PBE0": 5.8, "HISS": 6.1, "HSE06, relaxed": 5.8}, "range_in_decades": 0.4}}}, {"hop": "the vacancy moves", "saddles_on_the_way": 3, "film's_change": {"furthest_move": "O by 2.58 Å", "move_over_0.5_Å": "4 O and 6 Zn", "bonds_broken": "2 In–O and 8 Zn–O", "bonds_made": "3 In–O and 5 Zn–O"}, "saddle": {"its_unstable_mode_moves_most": "O", "moving_O's_metals": "Zn at 1.86 Å (4 O), Zn at 1.92 Å (4 O), Zn at 2.49 Å (4 O)", "atoms_within_3.5_Å_of_the_moving_O_xyz": "O 0.00 0.00 0.00; Zn 1.70 0.63 -0.40; Zn -0.96 -0.67 -1.52; Zn -1.74 0.28 1.76; O -2.55 -0.88 0.44; Zn -1.12 -2.32 0.93; O -0.63 -2.59 -1.12; O 2.53 0.68 1.36; O -0.49 -0.36 2.99; In 1.48 -2.60 -0.77; Zn -1.69 2.32 -1.20; O -2.31 0.64 -1.99; In 1.35 0.66 3.12; O 2.77 0.51 -2.02", "imaginary_wavenumber_cm⁻¹": 148}, "end": {"metals_about_the_emptied_site": "InZn3"}, "end_over_the_start_eV": {"r²SCAN": 0.03, "HSE06": -0.01, "DD-PBE0": -0.01, "HISS": -0.15, "HSE06, relaxed": -0.01}, "barrier_eV": {"r²SCAN": 1.2, "HSE06": 1.26, "DD-PBE0": 1.26, "HISS": 1.29, "HSE06, relaxed": 1.24}, "barrier's_range_across_methods": {"eV": 0.09, "percent_of_their_mean": 7}, "zero-point_change_eV": -0.01, "rates": {"100 °C": {"prefactor_THz": 220.0, "log10_of_the_rate_per_second": {"r²SCAN": -1.9, "HSE06": -2.7, "DD-PBE0": -2.6, "HISS": -3.1, "HSE06, relaxed": -2.4}, "range_in_decades": 1.2}, "250 °C": {"prefactor_THz": 240.0, "log10_of_the_rate_per_second": {"r²SCAN": 2.8, "HSE06": 2.3, "DD-PBE0": 2.3, "HISS": 2.0, "HSE06, relaxed": 2.4}, "range_in_decades": 0.8}, "400 °C": {"prefactor_THz": 250.0, "log10_of_the_rate_per_second": {"r²SCAN": 5.4, "HSE06": 5.0, "DD-PBE0": 5.0, "HISS": 4.7, "HSE06, relaxed": 5.1}, "range_in_decades": 0.6}}}]}, {"charge": "0", "start": {"vacant_O_site_in_the_perfect_film": {"its_metals_(and_how_many_O_each_has)": "Zn at 1.93 Å (4 O), Zn at 1.95 Å (4 O), In at 2.05 Å (5 O), Zn at 2.18 Å (5 O)", "Bader_charge_e": -1.27, "electron's_potential_energy_over_the_mean_at_O_eV": -0.06}, "trapped_electrons": {"of_the_highest_filled_level": "In with 4 O has 15% (and gains 0.59 e), Zn with 3 O has 11% (and gains 0.31 e), Zn with 3 O has 10% (and gains 0.24 e)", "closest_of_those_metals": "Zn–Zn at 2.76 Å, against 3.18 in the perfect film"}}, "search": "13 relaxations at neighbouring places, 13 NEBs and 13 saddles", "ionising": "It can give electrons to the conduction band. In r²SCAN the lowest such way found has its top 0.49 eV over the start. That is only an upper bound, and has no rate, since the band lies well over its true edge at this k-point.", "hops": "None with a converged saddle and its electrons trapped all the way was found within about 3.5 eV, which doesn't show that there is none."}], "note_on_the_runs": "A run of rough relaxations has up to four, with the time of all and the steps of the longest.", "run_times": ["rough r²SCAN relaxations of a search, in our DFT code, 7 runs (161 atoms): 45 to 346 s each on 8 vCPUs (AMD EPYC).", "rough r²SCAN bands, with their saddles and descents, in our DFT code, 33 runs (161 atoms): 115 to 1,161 s each on 8 vCPUs (AMD EPYC).", "r²SCAN saddle search and single point, in our DFT code, 4 runs (161 atoms): 285 to 380 s each on 8 vCPUs (AMD EPYC).", "single points in HSE06, DD-PBE0, HISS, with the search for lower states, in our DFT code, 6 runs (161 atoms): 39 to 53 s each on one H200.", "HSE06 saddle search and single point, in our DFT code, 3 runs (161 atoms): 31 to 38 s each on one H200.", "r²SCAN relaxation and single point, in our DFT code, 3 runs (161 atoms): 203 to 257 s each on 8 vCPUs (AMD EPYC).", "HSE06 relaxation and single point, in our DFT code, 3 runs (161 atoms): 19 to 25 s each on one H200.", "the whole cell's rough r²SCAN force constants, by finite differences, in our DFT code, 4 runs (161 atoms): 166 to 192 s each on one H200.", "the whole cell's rough r²SCAN force constants, by finite differences, in our DFT code (161 atoms): 179 s on one H100.", "single points in r²SCAN, HSE06, DD-PBE0, HISS, with the search for lower states, in our DFT code, 2 runs (161 atoms): 39 to 41 s each on one H100."]}